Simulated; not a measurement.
{"series": "Diffusion of Cu in place of Al, with one Al vacancy, along grain boundaries of IrAl (CsCl type)", "what_changes": "the boundary", "about": "These values are gathered from the members' own records, and the series may have further members that aren't given here. A pair of members is compared in the methods that have both. The methods disagree on it if two put it in opposite orders, each by more than any stated margin, and it's otherwise too close to tell if one is within that margin. Signs are counted likewise. A percentage is null where the mean size is within the margin. Agreement between methods doesn't show that they're right.", "quantities": [{"quantity": "migration barrier in the easiest direction, in eV", "methods_and_checks": ["r²SCAN forms and saddles in the DFT code, from a learned potential's search, with the other methods as single points on those structures, scaled to their own lattices. They're at 0 K, with one defect in a small periodic cell. Each migration barrier counts from the lowest state in its own cell, so a boundary that binds the mover can have a higher one than the crystal and still carry more. A migration barrier leaves out the cost of forming the defect. Antisites weren't sought beside a guest, while one of the host's own defects stands for any small group that was found with that atom less or more. Too few measurements could be compared to pass or fail our migration barriers in conducting compounds. The mean error of r²SCAN was 1.56 eV for 3 loosely measured activation energies of guests in films of TiN (205% of their size, with all of ours too high). Such measurements disagree widely, and a film may have open gaps between its grains."], "members": [{"member": "Σ3 (112)[1-10] symmetric tilt boundary", "r²SCAN": 2.55, "PBEsol": 2.51, "RPBE": 2.31}, {"member": "Σ5 (310)[001] symmetric tilt boundary", "PBEsol": 1.37, "RPBE": 1.19}, {"member": "Σ3 (111)[1-10] symmetric tilt boundary"}]}, {"quantity": "segregation energy of the lowest state, in eV (negative where it's bound)", "methods_and_checks": ["r²SCAN forms and saddles in the DFT code, from a learned potential's search, with the other methods as single points on those structures, scaled to their own lattices. They're at 0 K, with one defect in a small periodic cell. Each migration barrier counts from the lowest state in its own cell, so a boundary that binds the mover can have a higher one than the crystal and still carry more. A migration barrier leaves out the cost of forming the defect. Antisites weren't sought beside a guest, while one of the host's own defects stands for any small group that was found with that atom less or more. Too few measurements could be compared to pass or fail our migration barriers in conducting compounds. The mean error of r²SCAN was 1.56 eV for 3 loosely measured activation energies of guests in films of TiN (205% of their size, with all of ours too high). Such measurements disagree widely, and a film may have open gaps between its grains. The perfect crystal's energy, from which a segregation energy counts, is corrected to a cell of 432 sites, by r²SCAN's change there, in every method. "]}, {"quantity": "migration barrier in the easiest direction less the perfect crystal's, in eV", "methods_and_checks": ["r²SCAN forms and saddles in the DFT code, from a learned potential's search, with the other methods as single points on those structures, scaled to their own lattices. They're at 0 K, with one defect in a small periodic cell. Each migration barrier counts from the lowest state in its own cell, so a boundary that binds the mover can have a higher one than the crystal and still carry more. A migration barrier leaves out the cost of forming the defect. Antisites weren't sought beside a guest, while one of the host's own defects stands for any small group that was found with that atom less or more. Too few measurements could be compared to pass or fail our migration barriers in conducting compounds. The mean error of r²SCAN was 1.56 eV for 3 loosely measured activation energies of guests in films of TiN (205% of their size, with all of ours too high). Such measurements disagree widely, and a film may have open gaps between its grains."], "members": [{"member": "Σ3 (112)[1-10] symmetric tilt boundary", "r²SCAN": -0.07, "PBEsol": -0.04, "RPBE": 0.01}, {"member": "Σ5 (310)[001] symmetric tilt boundary", "r²SCAN": -1.23, "PBEsol": -1.18, "RPBE": -1.11}, {"member": "Σ3 (111)[1-10] symmetric tilt boundary"}]}, {"quantity": "activation energy of that mover's dilute flux in the easiest direction less the perfect crystal's, in eV (with the segregation energy counted)", "methods_and_checks": ["r²SCAN forms and saddles in the DFT code, from a learned potential's search, with the other methods as single points on those structures, scaled to their own lattices. They're at 0 K, with one defect in a small periodic cell. Each migration barrier counts from the lowest state in its own cell, so a boundary that binds the mover can have a higher one than the crystal and still carry more. A migration barrier leaves out the cost of forming the defect. Antisites weren't sought beside a guest, while one of the host's own defects stands for any small group that was found with that atom less or more. Too few measurements could be compared to pass or fail our migration barriers in conducting compounds. The mean error of r²SCAN was 1.56 eV for 3 loosely measured activation energies of guests in films of TiN (205% of their size, with all of ours too high). Such measurements disagree widely, and a film may have open gaps between its grains. The perfect crystal's energy, from which a segregation energy counts, is corrected to a cell of 432 sites, by r²SCAN's change there, in every method. "], "members": [{"member": "Σ3 (112)[1-10] symmetric tilt boundary", "r²SCAN": 0.46, "PBEsol": 0.45, "RPBE": 0.5}, {"member": "Σ5 (310)[001] symmetric tilt boundary"}, {"member": "Σ3 (111)[1-10] symmetric tilt boundary"}]}]}